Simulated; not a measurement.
{"reaction": "Ir(acac)(CO)2 + H2S → IrH(acac)(SH)(CO)2", "what": "Oxidative addition in the gas: the metal inserts into the S–H bond of H2S.", "abbreviations": {"acac": "acetylacetonate, C5H7O2"}, "about": "One reaction of two uncharged molecules in the gas. The first is a precursor for atomic layer or chemical vapour deposition, a fragment of one or the product of its earlier exchanges, and the other a co-reactant, etchant, by-product or radical that it may meet. Such reactions run where doses overlap, and are only analogues of those on a surface. The reaction was listed by rule, so the same pair may react faster in another way, and its molecules may never have been made. Each is taken as a monomer, though some, such as BH3 and many of Al's, dimerise. Formulas show which atoms are joined, and no multiple bonds.", "method": {"program": "PySCF 2.15.1, in Gaussian basis sets with density fitting. Elements beyond Kr have scalar-relativistic core potentials, and lighter ones no relativity.", "search": "The learned potential OrbMol-v2 searched each molecule's shapes, conformers and spins. It sought the path from random guesses with the bonds half made, and by drawing the free molecules together, and followed each saddle down on both sides. Isomers of one complex are taken to interconvert freely.", "structures": "The lowest few forms of each molecule and the lowest path's saddles were relaxed in ωB97X-D3(BJ), in def2-TZVP with def2-SVP on C and H. So were that path's intermediates, and the reactants' complex and the deepest one where the potential binds them by over 34 kJ/mol, in one whole spin. That functional also gave the harmonic vibrations (by finite differences), the dipoles, the Mayer bond orders and the Hirshfeld charges, whose free atoms are spherical, spin-restricted Hartree–Fock ones.", "energies": "Single points on those structures in def2-TZVPD, with no counterpoise correction. ωB97M-V is the main method, and each molecule has the spin that is lowest in it. Open shells are unrestricted, and so is a singlet saddle, pair's complex or molecule with a partly filled d shell, where ωB97X-D3(BJ) finds that lower. Those states were tested for stability only in that functional, from which the others start. The d⁰ molecules of Cr, Ru and Os were tested too, unless a doubt says otherwise, but are taken as open shells only where all four functionals prefer that by 8 kJ/mol or more, since exact exchange favours it. Other singlet molecules are restricted and untested. r²SCAN has no exact exchange, and usually puts barriers too low. Spin–orbit coupling is left out, but for the levels of free O, OH and halogen atoms, which are from separate first-order PBE0 runs in our DFT code.", "thermal_terms": "Ideal gases at 1 bar, of rigid rotors with unscaled harmonic vibrations, each in one conformer. The entropy of modes under about 100 cm⁻¹ is damped by Grimme's formula. All the methods share these terms.", "rates": "Transition-state theory from the free reactants over each saddle, with Eckart's tunnelling. That is in series with their meeting, as hard spheres 5 Å across, and with the products' parting, by detailed balance with such a meeting (or for a single product, with its falling apart at kT/h). They're forward rates, in the limit of high pressure, with any complex in a steady state. An error of 10 kJ/mol changes one eightfold at 300 °C. The shared entropies' error can be tenfold too, and isn't in the spread."}, "known_errors": ["Against measurements on small molecules, ωB97M-V missed three of our five marks. Its reaction enthalpies are off by 7 kJ/mol on average (8%) in 27 cases with no transition metal, which passed, and by 20 (24%) in 14 with one, which missed. Its 16 rates of abstraction are off threefold on average, which passed. Its 12 other rates are off twentyfold, and their changes between like cases by 106%, which missed. The worst are its only two of transition metals: Ti(NMe2)4 with NH3 is ten million times too slow, for no known reason, and Fe(CO)4 with H2, which changes spin, 20,000 times too fast. Its 20 activation energies are off by 7 kJ/mol (42%), which missed. In that order CCSD(T), which lacks that Ti case, is off by 6%, 16%, elevenfold, eightfold and 21%. Four more cases have no calculated rate. Nearly all the rates are of silanes and germanes, and none is of Mo, W, Ru, Rh or Ir, nor of an exchange between centres, a silylation, an addition to an oxo or a transfer of O.", "In 47 random cases with a rate, most of them small, a separate search from other random starts gave one over ten times higher in 1 (2%), by 300,000 times, and over ten times lower in 2.", "DFT refines only the potential's lowest saddle for a stage, unless that fails. "], "molecules": {"Ir(acac)(CO)2": {"spin": "singlet", "charges_e": ["Ir +0.09"], "dipole_D": 4.24, "symmetry_number": 2}, "H2S": {"spin": "singlet", "reacting_bonds": ["S–H 1.34 Å, order 0.99"], "charges_e": ["S -0.13"], "dipole_D": 1.16, "symmetry_number": 2}, "IrH(acac)(SH)(CO)2": {"spin": "singlet", "reacting_bonds": ["Ir–S 2.36 Å, order 0.85", "Ir–H 1.57 Å, order 0.86"], "charges_e": ["Ir +0.21"], "dipole_D": 3.9, "symmetry_number": 1}}, "the_parted_bond_in_the_product": "S–H 2.75 Å, order 0.04", "reaction_enthalpy_at_298_K_kJ_mol": {"ωB97M-V": -24.2, "PW6B95-D3(BJ)": -10.7, "PBE0-D3(BJ)": -21.5, "r²SCAN-D4": -27.7, "range": "17.0 kJ/mol, 81% of their mean size", "signs": "agree"}, "of_which_zero_point_kJ_mol": 8.5, "reaction_entropy_at_298_K_J_mol_K": -145.4, "ωB97M-V_reaction_free_energy_at_1_bar_kJ_mol": {"100 °C": 30.4, "200 °C": 45.4, "300 °C": 60.3, "400 °C": 75.0}, "paths": [{"whole_spin": "singlet", "tries": 176, "path": "The lowest found. A lower one may exist.", "stages": [{"saddle_between": "the reactants' complex and the product, by descents in DFT", "imaginary_mode_cm-1": "576i", "enthalpy_over_the_free_reactants_at_298_K_kJ_mol": {"ωB97M-V": 82.9, "PW6B95-D3(BJ)": 85.9, "PBE0-D3(BJ)": 72.4, "r²SCAN-D4": 63.9, "range": "22.0 kJ/mol, 29% of their mean size", "signs": "agree"}, "of_which_zero_point_kJ_mol": -1.0, "entropy_at_298_K_J_mol_K": -140.4, "parting": ["S–H 1.59 Å, order 0.55"], "forming": ["Ir–S 2.50 Å, order 0.56", "Ir–H 1.73 Å, order 0.43"], "charge_on_the_first_reactants_atoms_e": 0.0, "structure_Å": "Ir 0.00 0.00 0.00; C -1.21 -4.26 0.86; H -2.07 -4.31 0.17; H -0.37 -4.78 0.36; H -1.45 -4.78 1.79; C -0.82 -2.82 1.07; O -0.74 -2.11 0.03; C -0.56 -2.37 2.40; H -0.69 -3.11 3.19; C -0.21 -1.09 2.80; C -0.06 -0.79 4.27; H 0.94 -0.38 4.46; H -0.79 0.00 4.55; H -0.23 -1.67 4.90; O 0.03 -0.07 2.05; C 0.00 0.09 -1.86; O 0.00 0.11 -3.00; C -1.07 1.52 0.11; O -1.69 2.48 0.21; S 2.32 -0.94 0.07; H 1.65 0.50 0.09; H 2.36 -1.02 1.41"}]}], "rates": {"°C": [100, 200, 300, 400], "log10_rate_constant_cm3_per_molecule_and_s": {"ωB97M-V": [-25.3, -22.8, -21.0, -19.8], "PW6B95-D3(BJ)": [-25.7, -23.1, -21.3, -20.0], "PBE0-D3(BJ)": [-23.8, -21.6, -20.1, -19.0], "r²SCAN-D4": [-22.7, -20.7, -19.3, -18.3], "range": [3.0, 2.4, 2.0, 1.7]}, "ωB97M-V_log10_chance_per_collision": [-15.9, -13.4, -11.7, -10.5], "ωB97M-V_limited_at_300_°C_by": "a saddle", "ωB97M-V_tunnelling_factor_at_the_highest_saddle": [1.2, 1.1, 1.1, 1.1]}, "doubts": ["A single product has to lose its energy in collisions, so at a reactor's low pressure the rate can be far lower, or the product may fall apart in another way."], "run_times": ["search over shapes, conformers and spins, with the learned potential OrbMol-v2, 3 runs (3 to 22 atoms): 6 to 171 s each on 4 vCPUs (AMD EPYC, Intel Xeon).", "ωB97X-D3(BJ) relaxations and vibrations, and single points in four functionals, in PySCF, 2 runs (19 to 22 atoms): 1,615 to 4,614 s each on 16 vCPUs (AMD EPYC, Intel Xeon).", "ωB97X-D3(BJ) relaxations and vibrations, and single points in four functionals, in PySCF (3 atoms): 7 s on 4 vCPUs (Intel Xeon).", "search for a reaction's path, with the learned potential OrbMol-v2, 2 runs (22 atoms): 891 to 1,360 s each on 16 vCPUs (AMD EPYC).", "ωB97X-D3(BJ) saddle search and vibrations, and single points in four functionals, in PySCF (22 atoms): 5,762 s on 16 vCPUs (AMD EPYC)."]}